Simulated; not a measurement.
{"material": "amorphous Si₃₆Al₃₁La₂₅Ta₈ oxynitride with 18% N", "family": "silicate, aluminate and oxynitride glasses", "design": {"Al": 31, "Mg": 0, "Sr": 0, "La": 25, "Y": 0, "Sc": 0, "Ta": 8, "Ti": 0, "nitrogen": 18}, "nominal_atomic_percent": {"Si": 13.77, "Al": 11.86, "La": 9.56, "Ta": 3.06, "O": 50.64, "N": 11.12}, "method": "One small cell of this glass, which a learned potential quenched from the melt. r²SCAN in the DFT code relaxed the atoms without spin, in a cell whose volume the potential had set, and HSE06 was run on the result. A gap lies between a cell's highest filled and lowest empty levels at Γ, so tail and defect states count. The formation energy is from the elements' crystals and O₂ and N₂ molecules, with no correction. The quench is many orders of magnitude faster than any real melt's, and the glass has no hydrogen or pores, so a deposited film may be denser or lighter. This composition may crystallise, unmix or lose nitrogen when it is really melted.", "check_against_measurements": "None of these values has been checked against measurements.", "atoms_in_the_cell": {"Al": 9, "La": 8, "N": 9, "O": 39, "Si": 11, "Ta": 2}, "shows_crystalline_order": false, "formation_energy_ev_per_atom": -2.868, "r2scan_gap_ev": 3.652, "hse06_gap_ev": 4.684, "relaxation": {"converged": true, "steps": 6, "energy_change_ev": -0.121, "largest_force_left_ev_per_angstrom": 0.047}, "structure_from_the_learned_potential": {"cubic_cell_side_angstrom": 10.24, "positions_angstrom": {"Al": [[4.043, 3.489, 2.84], [8.846, 2.134, 4.624], [0.272, 6.141, 7.954], [5.895, 6.446, 5.379], [6.784, 4.231, 3.717], [7.822, 7.823, 7.472], [4.155, 10.2, 6.488], [3.99, 1.243, 0.574], [8.408, 7.838, 0.317]], "La": [[4.138, 6.845, 7.976], [3.178, 7.227, 3.12], [1.054, 10.137, 2.097], [1.559, 3.109, 9.63], [3.818, 3.403, 5.986], [7.02, 1.611, 1.598], [7.72, 4.285, 8.375], [9.418, 6.633, 4.316]], "N": [[5.954, 9.866, 2.739], [4.463, 1.784, 2.289], [6.721, 4.798, 1.944], [10.05, 8.708, 10.167], [5.418, 5.295, 9.705], [2.26, 8.414, 8.63], [7.561, 8.86, 9.078], [0.321, 1.193, 8.549], [0.85, 9.791, 6.42]], "O": [[0.233, 4.655, 5.197], [7.556, 2.66, 3.621], [3.305, 8.633, 6.255], [4.074, 5.039, 1.92], [0.121, 8.805, 4.028], [5.539, 10.006, 7.545], [7.82, 8.028, 2.011], [5.355, 0.283, 10.15], [5.586, 3.444, 7.764], [1.424, 3.781, 1.449], [9.289, 4.918, 2.532], [4.32, 5.812, 5.862], [4.531, 0.801, 4.977], [0.161, 4.346, 7.828], [2.032, 8.017, 1.184], [5.172, 3.793, 4.159], [1.293, 6.008, 3.369], [7.507, 1.158, 9.027], [3.212, 9.666, 3.15], [2.618, 3.565, 3.886], [5.369, 7.26, 1.47], [5.773, 7.467, 3.946], [4.107, 2.786, 9.955], [0.979, 6.302, 9.535], [8.459, 3.542, 0.26], [8.849, 0.5, 5.031], [8.725, 8.401, 6.06], [1.093, 7.029, 6.641], [9.195, 0.81, 0.985], [6.289, 7.188, 6.937], [8.786, 6.381, 7.777], [1.196, 2.445, 6.343], [0.041, 2.404, 3.625], [7.274, 5.419, 4.927], [3.235, 4.474, 8.241], [2.274, 0.986, 0.528], [8.793, 2.978, 6.22], [2.958, 1.025, 7.296], [8.378, 6.097, 0.198]], "Si": [[5.425, 5.595, 1.147], [6.369, 10.174, 8.906], [6.279, 8.24, 2.562], [4.628, 3.971, 8.994], [0.036, 3.599, 6.38], [1.336, 7.87, 9.949], [1.816, 8.478, 7.008], [1.316, 0.996, 7.187], [4.549, 0.385, 3.353], [9.751, 9.497, 5.386], [8.28, 4.842, 1.235]], "Ta": [[0.89, 4.079, 3.176], [9.247, 0.172, 9.48]]}}, "structure_relaxed_by_dft": {"cubic_cell_side_angstrom": 10.24, "positions_angstrom": {"Al": [[4.062, 3.483, 2.825], [8.821, 2.138, 4.635], [0.276, 6.143, 7.945], [5.913, 6.436, 5.377], [6.783, 4.232, 3.73], [7.82, 7.833, 7.48], [4.151, 10.206, 6.476], [3.991, 1.234, 0.567], [8.396, 7.827, 0.303]], "La": [[4.174, 6.872, 8.007], [3.171, 7.234, 3.089], [1.048, 10.132, 2.076], [1.593, 3.101, 9.621], [3.82, 3.445, 5.982], [7.004, 1.548, 1.604], [7.723, 4.306, 8.411], [9.425, 6.634, 4.332]], "N": [[5.929, 9.837, 2.751], [4.503, 1.778, 2.28], [6.702, 4.811, 1.976], [10.036, 8.703, 10.12], [5.435, 5.277, 9.714], [2.295, 8.438, 8.637], [7.551, 8.854, 9.093], [0.336, 1.201, 8.558], [0.848, 9.794, 6.424]], "O": [[0.297, 4.647, 5.204], [7.533, 2.656, 3.625], [3.308, 8.633, 6.244], [4.055, 5.042, 1.913], [0.094, 8.791, 4.033], [5.533, 9.993, 7.539], [7.815, 8.03, 2.002], [5.344, 0.271, 10.143], [5.6, 3.444, 7.773], [1.368, 3.754, 1.441], [9.284, 4.898, 2.535], [4.336, 5.816, 5.878], [4.499, 0.816, 4.966], [0.166, 4.348, 7.831], [2.023, 8.018, 1.167], [5.156, 3.831, 4.164], [1.29, 6.008, 3.352], [7.5, 1.136, 9.036], [3.18, 9.681, 3.143], [2.616, 3.525, 3.852], [5.355, 7.257, 1.454], [5.774, 7.433, 3.932], [4.109, 2.786, 9.952], [1.013, 6.304, 9.515], [8.395, 3.538, 0.287], [8.845, 0.502, 5.044], [8.728, 8.402, 6.068], [1.089, 7.056, 6.651], [9.248, 0.848, 0.962], [6.304, 7.183, 6.928], [8.793, 6.397, 7.786], [1.201, 2.447, 6.352], [0.02, 2.428, 3.651], [7.302, 5.419, 4.924], [3.258, 4.476, 8.236], [2.276, 1.012, 0.525], [8.804, 2.99, 6.232], [2.963, 1.035, 7.313], [8.366, 6.078, 0.2]], "Si": [[5.423, 5.588, 1.156], [6.358, 10.163, 8.908], [6.275, 8.217, 2.559], [4.64, 3.967, 8.992], [0.044, 3.602, 6.384], [1.333, 7.876, 9.928], [1.835, 8.488, 7.018], [1.325, 0.997, 7.189], [4.531, 0.382, 3.349], [9.744, 9.495, 5.388], [8.256, 4.842, 1.262]], "Ta": [[0.902, 4.074, 3.172], [9.252, 0.195, 9.47]]}}, "run_times": ["a learned potential's quench at 7 K/ps in LAMMPS, 4 melts to a run, 4 runs (398 to 402 atoms): 3,553 to 3,667 s each on 4 vCPUs (AMD EPYC).", "a learned potential's quench of 6 small cells in LAMMPS (79 atoms): 178 s on 4 vCPUs (AMD EPYC).", "r²SCAN relaxation, 6 runs (78 to 79 atoms): 45 to 236 s each on 16 vCPUs (Intel Xeon).", "r²SCAN single point, 6 runs (78 to 79 atoms): 8 to 18 s each on 16 vCPUs (Intel Xeon).", "HSE06 single point, 6 runs (78 to 79 atoms): 18 to 43 s each on 16 vCPUs (Intel Xeon)."]}